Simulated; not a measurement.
{"series": "Au clusters on Al(111)", "what_changes": "the number of atoms", "about": "These values are gathered from the members' own records, and the series may have further members that aren't given here. A pair of members is compared in the methods that have both. The methods disagree on it if two put it in opposite orders, each by more than any stated margin, and it's otherwise too close to tell if one is within that margin. Signs are counted likewise. A percentage is null where the mean size is within the margin. Agreement between methods doesn't show that they're right.", "quantities": [{"quantity": "heaped less flat, for the whole cluster (positive if flat is lower), in eV", "methods_and_checks": ["Slab DFT in our DFT code, on the lowest flat and heaped clusters that a search with learned potentials and DFT found. Each semilocal method relaxed those, and any hybrid's or VASP's values are single points. A positive binding is a gain. One that breaks or much stretches a bond of the slab counts as reacted, and is used only where no other was found, or where most clusters react. A cluster is heaped if an atom sits on top of others, or stands over 1.2 Å above one and clearly further from the slab, so an upright one counts. Any other is called flat, and can be tilted, puckered or even three-dimensional. Either may be a saddle. This method missed our own marks against measurements. In r²SCAN+rVV10, dimers' binding on metals had a median error of 47% (0.09 eV; always guessing the measured median gives 34%), too strong in 6 of 14, with the right sign in 10 of 11 changes over 0.1 eV. Lone atoms' binding, nearly all on metals, had a median error of 26% (0.53 eV; always guessing the measured median gives 15%), too strong in 21 of 26, with the right sign in 48 of 62 changes over 0.1 eV. Whether the flat cluster of six is the lower gave the observed wetting in 50 of 59 pairs, and wrongly said 'wets' in 9 and 'does not wet' in 0, while guessing that metals alone are wetted gets 50. No nitride, silica or passivated face was among these. The search can miss a form's lowest cluster, and the slab, its mesh or a sheet's cell can be too small. A search of twice the effort from another seed, on 25 random pairs whose surface mostly stays intact, ended over 0.1 eV lower for 8 of 129 structures and as much higher for 1 (by at most 1.2 eV, or 11% of that one's binding against free atoms). It found 6 forms that the first hadn't, and missed 3. With a denser mesh (and a metal one layer thicker) or a wider sheet, the binding per atom of 12 clusters of four against free atoms moved by at most 0.09 eV (2%). Heaped less flat moved by at most 0.11 eV (10% of its mean size), but for one case whose new search missed the lowest heap, by 2.0 eV."], "members": [{"member": "2 atoms", "r²SCAN+rVV10": 1.64, "RPBE": 1.19, "PBEsol": 1.71}, {"member": "3 atoms", "r²SCAN+rVV10": 1.04, "RPBE": 0.77, "PBEsol": 1.14}, {"member": "4 atoms", "note": "Its own record lists doubts.", "r²SCAN+rVV10": 0.72, "RPBE": 0.55, "PBEsol": 0.83}, {"member": "5 atoms", "note": "Its own record lists doubts.", "r²SCAN+rVV10": 0.56, "RPBE": 0.47, "PBEsol": 0.67}, {"member": "6 atoms", "note": "Its own record lists doubts.", "r²SCAN+rVV10": 0.41, "RPBE": 0.39, "PBEsol": 0.49}], "agreement": {"margin": 0.05, "all methods": {"on_each_member's_sign": {"agree": 5, "disagree": 0}, "on_each_pair's_order": {"agree": 10, "disagree": 0}}, "RPBE against r²SCAN+rVV10": {"on_each_member's_sign": {"agree": 5, "disagree": 0}, "on_each_pair's_order": {"agree": 10, "disagree": 0}, "mean_difference": -0.2, "mean_absolute_difference_as_percent_of_the_mean_size": 22.9, "mean_absolute_difference_in_changes_between_members_as_percent_of_their_mean_size": 35.4}, "PBEsol against r²SCAN+rVV10": {"on_each_member's_sign": {"agree": 5, "disagree": 0}, "on_each_pair's_order": {"agree": 10, "disagree": 0}, "mean_difference": 0.094, "mean_absolute_difference_as_percent_of_the_mean_size": 10.8, "mean_absolute_difference_in_changes_between_members_as_percent_of_their_mean_size": 3.7}}}, {"quantity": "binding of the last atom, against a lone adatom, in eV", "methods_and_checks": ["Slab DFT in our DFT code, on the lowest flat and heaped clusters that a search with learned potentials and DFT found. Each semilocal method relaxed those, and any hybrid's or VASP's values are single points. A positive binding is a gain. One that breaks or much stretches a bond of the slab counts as reacted, and is used only where no other was found, or where most clusters react. A cluster is heaped if an atom sits on top of others, or stands over 1.2 Å above one and clearly further from the slab, so an upright one counts. Any other is called flat, and can be tilted, puckered or even three-dimensional. Either may be a saddle. This method missed our own marks against measurements. In r²SCAN+rVV10, dimers' binding on metals had a median error of 47% (0.09 eV; always guessing the measured median gives 34%), too strong in 6 of 14, with the right sign in 10 of 11 changes over 0.1 eV. Lone atoms' binding, nearly all on metals, had a median error of 26% (0.53 eV; always guessing the measured median gives 15%), too strong in 21 of 26, with the right sign in 48 of 62 changes over 0.1 eV. Whether the flat cluster of six is the lower gave the observed wetting in 50 of 59 pairs, and wrongly said 'wets' in 9 and 'does not wet' in 0, while guessing that metals alone are wetted gets 50. No nitride, silica or passivated face was among these. The search can miss a form's lowest cluster, and the slab, its mesh or a sheet's cell can be too small. A search of twice the effort from another seed, on 25 random pairs whose surface mostly stays intact, ended over 0.1 eV lower for 8 of 129 structures and as much higher for 1 (by at most 1.2 eV, or 11% of that one's binding against free atoms). It found 6 forms that the first hadn't, and missed 3. With a denser mesh (and a metal one layer thicker) or a wider sheet, the binding per atom of 12 clusters of four against free atoms moved by at most 0.09 eV (2%). Heaped less flat moved by at most 0.11 eV (10% of its mean size), but for one case whose new search missed the lowest heap, by 2.0 eV."], "members": [{"member": "2 atoms", "r²SCAN+rVV10": 0.19, "RPBE": 0.06, "PBEsol": 0.2}, {"member": "3 atoms", "r²SCAN+rVV10": 0.22, "RPBE": 0.01, "PBEsol": 0.22}, {"member": "4 atoms", "note": "Its own record lists doubts.", "r²SCAN+rVV10": 0.19, "RPBE": -0.03, "PBEsol": 0.17}, {"member": "5 atoms", "note": "Its own record lists doubts.", "r²SCAN+rVV10": 0.26, "RPBE": 0.01, "PBEsol": 0.24}, {"member": "6 atoms", "note": "Its own record lists doubts.", "r²SCAN+rVV10": 0.28, "RPBE": 0.01, "PBEsol": 0.25}], "agreement": {"margin": 0.05, "all methods": {"on_each_member's_sign": {"agree": 1, "disagree": 0, "too_close_to_tell": 4}, "on_each_pair's_order": {"agree": 0, "disagree": 0, "too_close_to_tell": 10}}, "RPBE against r²SCAN+rVV10": {"on_each_member's_sign": {"agree": 1, "disagree": 0, "too_close_to_tell": 4}, "on_each_pair's_order": {"agree": 0, "disagree": 0, "too_close_to_tell": 10}, "mean_difference": -0.216, "mean_absolute_difference_as_percent_of_the_mean_size": 94.7, "mean_absolute_difference_in_changes_between_members_as_percent_of_their_mean_size": 128.0}, "PBEsol against r²SCAN+rVV10": {"on_each_member's_sign": {"agree": 5, "disagree": 0}, "on_each_pair's_order": {"agree": 2, "disagree": 0, "too_close_to_tell": 8}, "mean_difference": -0.012, "mean_absolute_difference_as_percent_of_the_mean_size": 7.0, "mean_absolute_difference_in_changes_between_members_as_percent_of_their_mean_size": 40.0}}}, {"quantity": "energy per atom over the bulk metal, in eV", "methods_and_checks": ["Slab DFT in our DFT code, on the lowest flat and heaped clusters that a search with learned potentials and DFT found. Each semilocal method relaxed those, and any hybrid's or VASP's values are single points. A positive binding is a gain. One that breaks or much stretches a bond of the slab counts as reacted, and is used only where no other was found, or where most clusters react. A cluster is heaped if an atom sits on top of others, or stands over 1.2 Å above one and clearly further from the slab, so an upright one counts. Any other is called flat, and can be tilted, puckered or even three-dimensional. Either may be a saddle. This method missed our own marks against measurements. In r²SCAN+rVV10, dimers' binding on metals had a median error of 47% (0.09 eV; always guessing the measured median gives 34%), too strong in 6 of 14, with the right sign in 10 of 11 changes over 0.1 eV. Lone atoms' binding, nearly all on metals, had a median error of 26% (0.53 eV; always guessing the measured median gives 15%), too strong in 21 of 26, with the right sign in 48 of 62 changes over 0.1 eV. Whether the flat cluster of six is the lower gave the observed wetting in 50 of 59 pairs, and wrongly said 'wets' in 9 and 'does not wet' in 0, while guessing that metals alone are wetted gets 50. No nitride, silica or passivated face was among these. The search can miss a form's lowest cluster, and the slab, its mesh or a sheet's cell can be too small. A search of twice the effort from another seed, on 25 random pairs whose surface mostly stays intact, ended over 0.1 eV lower for 8 of 129 structures and as much higher for 1 (by at most 1.2 eV, or 11% of that one's binding against free atoms). It found 6 forms that the first hadn't, and missed 3. With a denser mesh (and a metal one layer thicker) or a wider sheet, the binding per atom of 12 clusters of four against free atoms moved by at most 0.09 eV (2%). Heaped less flat moved by at most 0.11 eV (10% of its mean size), but for one case whose new search missed the lowest heap, by 2.0 eV."], "members": [{"member": "2 atoms", "r²SCAN+rVV10": 0.02, "RPBE": -0.45, "PBEsol": -0.14}, {"member": "3 atoms", "r²SCAN+rVV10": -0.02, "RPBE": -0.44, "PBEsol": -0.18}, {"member": "4 atoms", "note": "Its own record lists doubts.", "r²SCAN+rVV10": -0.03, "RPBE": -0.43, "PBEsol": -0.19}, {"member": "5 atoms", "note": "Its own record lists doubts.", "r²SCAN+rVV10": -0.05, "RPBE": -0.43, "PBEsol": -0.21}, {"member": "6 atoms", "note": "Its own record lists doubts.", "r²SCAN+rVV10": -0.07, "RPBE": -0.43, "PBEsol": -0.22}], "agreement": {"margin": 0.04, "all methods": {"on_each_member's_sign": {"agree": 2, "disagree": 0, "too_close_to_tell": 3}, "on_each_pair's_order": {"agree": 0, "disagree": 0, "too_close_to_tell": 10}}, "RPBE against r²SCAN+rVV10": {"on_each_member's_sign": {"agree": 2, "disagree": 0, "too_close_to_tell": 3}, "on_each_pair's_order": {"agree": 0, "disagree": 0, "too_close_to_tell": 10}, "mean_difference": -0.406, "mean_absolute_difference_as_percent_of_the_mean_size": null, "mean_absolute_difference_in_changes_between_members_as_percent_of_their_mean_size": 123.8}, "PBEsol against r²SCAN+rVV10": {"on_each_member's_sign": {"agree": 2, "disagree": 0, "too_close_to_tell": 3}, "on_each_pair's_order": {"agree": 3, "disagree": 0, "too_close_to_tell": 7}, "mean_difference": -0.158, "mean_absolute_difference_as_percent_of_the_mean_size": null, "mean_absolute_difference_in_changes_between_members_as_percent_of_their_mean_size": 9.5}}}]}